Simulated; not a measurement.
{"reaction": "H2O + Si(O)(OSiH3)2 → Si(OH)2(OSiH3)2", "site": "Si(O)(OSiH3)2 stands for a silanone, which is an Si=O. The surface is silica.", "what": "Addition across Si=O. It breaks H–O, and makes H–O and Si–O.", "about": "In area-selective deposition, unwanted growth often starts at a few sites or flaws of the surface that should stay bare. This is one first reaction at such a site, of a precursor, a fragment of one, an inhibitor, a co-reactant or a by-product. The second reactant is a small molecule that stands for one site of a surface, and its other groups only cap the bonds that would go on into the solid. It's free in the gas, so it lacks the solid's stiffness, crowding and neighbouring sites, and a cap that bends round and binds can set a value or a trend. Each molecule is taken as a monomer, though some dimerise, as many of Al's do. The entropies and rates are those of two free molecules, so they don't give a chance of sticking to a surface. The reaction was listed by rule, so the same pair may react faster in another way, and its molecules may never have been made. A complex may be held by a cap, and needn't be the lowest. Formulas show which atoms were joined at the start, and no multiple bonds.", "method": {"program": "PySCF 2.15.1, in Gaussian basis sets with density fitting. Elements beyond Kr have scalar-relativistic core potentials, and lighter ones no relativity.", "search": "The learned potential OrbMol-v2 searched each molecule's shapes, conformers and spins. It sought the path from random guesses with the bonds half made, and by drawing the free molecules together, and followed each saddle down on both sides. Isomers of one complex are taken to interconvert freely.", "structures": "The lowest few forms of each molecule and the lowest path's saddles were relaxed in ωB97X-D3(BJ), in def2-TZVP with def2-SVP on C and H. So were that path's intermediates, and the reactants' complex and the deepest one where the potential binds them by over 34 kJ/mol, in one whole spin. That functional also gave the harmonic vibrations (by finite differences), the dipoles, the Mayer bond orders and the Hirshfeld charges, whose free atoms are spherical, spin-restricted Hartree–Fock ones.", "energies": "Single points on those structures in def2-TZVPD, with no counterpoise correction. ωB97M-V is the main method, and each molecule has the spin that is lowest in it. Open shells are unrestricted, and so is a singlet saddle, pair's complex or molecule with a partly filled d shell, where ωB97X-D3(BJ) finds that lower. Those states were tested for stability only in that functional, from which the others start. The d⁰ molecules of Cr, Ru and Os were tested too, unless a doubt says otherwise, but are taken as open shells only where all four functionals prefer that by 8 kJ/mol or more, since exact exchange favours it. Other singlet molecules are restricted and untested. r²SCAN has no exact exchange, and usually puts barriers too low. Spin–orbit coupling is left out, but for the levels of free O, OH and halogen atoms, which are from separate first-order PBE0 runs in our DFT code.", "CCSD(T)": "On restricted Hartree–Fock orbitals with a frozen core, in def2-TZVPP, plus MP2's change on going to def2-QZVPP. It isn't extrapolated to a complete basis. Transition metals' outer s and p shells, and the d shells of Ga to Br and In to I, are correlated in these valence bases with no counterpoise correction, which overbinds their saddles and complexes (by up to 26 kJ/mol, or 39%, in a few tests in MP2).", "thermal_terms": "Ideal gases at 1 bar, of rigid rotors with unscaled harmonic vibrations, each in one conformer. The entropy of modes under about 100 cm⁻¹ is damped by Grimme's formula. All the methods share these terms.", "rates": "Transition-state theory from the free reactants over each saddle, with Eckart's tunnelling. That is in series with their meeting, as hard spheres 5 Å across, and with the products' parting, by detailed balance with such a meeting (or for a single product, with its falling apart at kT/h). They're forward rates, in the limit of high pressure, with any complex in a steady state. An error of 10 kJ/mol changes one eightfold at 300 °C. The shared entropies' error can be tenfold too, and isn't in the spread."}, "known_errors": ["Against measurements on small molecules, ωB97M-V missed three of our five marks. Its reaction enthalpies are off by 7 kJ/mol on average (8%) in 27 cases with no transition metal, which passed, and by 20 (24%) in 14 with one, which missed. Its 16 rates of abstraction are off threefold on average, which passed. Its 12 other rates are off twentyfold, and their changes between like cases by 106%, which missed. The worst are its only two of transition metals: Ti(NMe2)4 with NH3 is ten million times too slow, for no known reason, and Fe(CO)4 with H2, which changes spin, 20,000 times too fast. Its 20 activation energies are off by 7 kJ/mol (42%), which missed. In that order CCSD(T), which lacks that Ti case, is off by 6%, 16%, elevenfold, eightfold and 21%. Four more cases have no calculated rate. Nearly all the rates are of silanes and germanes, and none is of Mo, W, Ru, Rh or Ir, nor of an exchange between centres, a silylation, an addition to an oxo or a transfer of O.", "In 47 random cases with a rate, most of them small, a separate search from other random starts gave one over ten times higher in 1 (2%), by 300,000 times, and over ten times lower in 2.", "DFT refines only the potential's lowest saddle for a stage, unless that fails. ", "No site's model was checked against a measurement on a surface. So a small difference between two sites may be chance."], "molecules": {"H2O": {"spin": "singlet", "reacting_bonds": ["H–O 0.96 Å, order 1.00"], "dipole_D": 2.05, "symmetry_number": 2}, "Si(O)(OSiH3)2": {"spin": "singlet", "dipole_D": 2.97, "symmetry_number": 2}, "Si(OH)2(OSiH3)2": {"spin": "singlet", "reacting_bonds": ["H–O 0.96 Å, order 0.93", "Si–O 1.63 Å, order 1.30"], "charges_e": ["Si +0.60"], "dipole_D": 1.16, "symmetry_number": 1}}, "the_parted_bond_in_the_product": "H–O 3.50 Å, order 0.00", "reaction_enthalpy_at_298_K_kJ_mol": {"ωB97M-V": -298.3, "PW6B95-D3(BJ)": -293.6, "PBE0-D3(BJ)": -298.0, "r²SCAN-D4": -297.2, "CCSD(T)": -297.9, "range": "4.7 kJ/mol, 2% of their mean size", "signs": "agree"}, "of_which_zero_point_kJ_mol": 10.1, "reaction_entropy_at_298_K_J_mol_K": -138.8, "ωB97M-V_reaction_free_energy_at_1_bar_kJ_mol": {"100 °C": -246.4, "200 °C": -232.7, "300 °C": -219.2, "400 °C": -205.9}, "paths": [{"whole_spin": "singlet", "tries": 88, "path": "The lowest found. A lower one may exist.", "stages": [{"no_barrier": "On the potential the free reactants can fall together into the product with no barrier. ωB97X-D3(BJ) single points at 20 places on that approach, from +0 to -312 kJ/mol over those molecules in their lowest spins, show none over 4 kJ/mol, though one between two of them wouldn't show, and that functional and basis tend to bind more than ωB97M-V does."}], "lowest_complexes_found": [{"what": "the reactants' complex", "enthalpy_over_the_free_reactants_at_298_K_kJ_mol": {"ωB97M-V": -89.1, "PW6B95-D3(BJ)": -84.3, "PBE0-D3(BJ)": -88.4, "r²SCAN-D4": -90.1, "range": "5.8 kJ/mol, 7% of their mean size", "signs": "agree"}, "entropy_at_298_K_J_mol_K": -139.3, "parting": ["H–O 0.98 Å, order 0.91"], "forming": ["H–O 2.35 Å, order 0.03", "Si–O 1.93 Å, order 0.60"], "charge_on_the_first_reactants_atoms_e": 0.35}]}], "rates": {"no_saddle": "The methods enter only by the reaction's free energy, so their agreement says nothing of the rate's error.", "°C": [100, 200, 300, 400], "log10_rate_constant_cm3_per_molecule_and_s": {"hard spheres": [-9.3, -9.2, -9.2, -9.1]}, "ωB97M-V_log10_chance_per_collision": [0.0, 0.0, 0.0, 0.0], "ωB97M-V_limited_at_300_°C_by": "the reactants' meeting, so this is only a ceiling, and the need to line up can make the real rate far lower"}, "run_times": ["search over shapes, conformers and spins, with the learned potential OrbMol-v2, 3 runs (3 to 15 atoms): 13 to 82 s each on 4 vCPUs (AMD EPYC, Intel Xeon).", "ωB97X-D3(BJ) relaxations and vibrations, and single points in four functionals, in PySCF (3 atoms): 18 s on 4 vCPUs (AMD EPYC).", "ωB97X-D3(BJ) relaxations and vibrations, and single points in four functionals, in PySCF, 2 runs (12 to 15 atoms): 532 to 1,181 s each on 8 vCPUs (AMD EPYC).", "search for a reaction's path, with the learned potential OrbMol-v2 (15 atoms): 262 s on 16 vCPUs (AMD EPYC).", "ωB97X-D3(BJ) single points along a path, in PySCF (15 atoms): 234 s on 8 vCPUs (AMD EPYC).", "ωB97X-D3(BJ) relaxation of a complex, its vibrations, and single points in four functionals, in PySCF (15 atoms): 787 s on 8 vCPUs (AMD EPYC).", "CCSD(T) in a triple-zeta basis, and MP2 in that and a quadruple-zeta one, in PySCF (3 atoms): 5 s on 4 vCPUs (AMD EPYC).", "CCSD(T) in a triple-zeta basis, and MP2 in that and a quadruple-zeta one, in PySCF, 2 runs (12 to 15 atoms): 956 to 1,941 s each on 16 vCPUs (AMD EPYC)."]}